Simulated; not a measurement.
{"subject": "Diffusion of the W vacancy along the (112)[1-10] symmetric tilt boundary of WSi2 (C11b)", "series": ["Vacancies, alone or with a guest, diffusing along the (112)[1-10] symmetric tilt boundary of WSi2 (C11b), in which the moving element changes", "Diffusion of the W vacancy along grain boundaries of WSi2 (C11b), in which the boundary changes"], "method": "Plane-wave PAW r²SCAN, at a cutoff of 330 eV, with no spin–orbit coupling, zero-point energy, tunnelling or entropy. The periodic cell has 168 sites and one defect, 9.1 Å from its images. Its size is fixed, as are the atoms at its second boundary, 14.1 Å away. The perfect crystal's cell has 81 sites, and meshes that are about as dense. The perfect crystal's lowest form was also relaxed in r²SCAN in a cell of 432 sites. That changes its lowest energy by -0.06 eV in r²SCAN, -0.06 eV in PBEsol and -0.07 eV in RPBE, and the segregation energies count from there. The perfect crystal's barriers are still the smaller cell's. A learned potential proposed the defect's forms and the hops between them, some of several atoms at once, within about 4.5 Å of the boundary. An optimiser of ours then relaxed on r²SCAN's forces the forms that might be lowest, and the forms and saddles of the lowest routes, aiming at 0.03 eV/Å, on 5 k-points and with a Gaussian smearing of 0.25 eV. Those runs had no spin. For some lesser hop it found only a path that stays under the route's top, and no saddle. Hops in which atoms pass from site to site in a ring round the cell, or that take an antisite about half its width from the rest of the defect, were left out. Each relaxed hop was traced from end to end, in steps that move no atom by more than about 1 Å, so a short one may have no points but its ends and its top. No frequencies were calculated. Each energy is a single point on 24 k-points, with a search for lower electronic states, extrapolated from a smearing of 0.15 eV. There the program solves a few k-points and interpolates to the rest, and the search's trials take a coarser mesh. The other methods are such single points on r²SCAN's deciding structures, on 24 k-points, scaled to their own volume of WSi2: PBEsol (330 eV, lengths × 0.9988) and RPBE (330 eV, lengths × 1.011). Lengths, charges and moments are r²SCAN's. A route is a chain of hops that carries the defect on without end, at least partly along the named direction, and its migration barrier is its highest point over that defect's lowest form. Either element could hop into the vacancy, making antisites near it (up to three in the search's starts), so the defect is any such group that lacks one W atom, and it travels whole. Routes that need a second vacancy are left out. The clean boundary has the crystal's composition, and a strongly bound defect may mean that a real one doesn't. Each migration barrier counts from the lowest state in its own cell, so where the boundary binds the mover it can have a higher one than the crystal and still carry more.", "known_errors": "In random cases without a gap, a second search, twice as hard and on another potential, changed the easiest direction's value by 0.03 eV on average (2% of the mean value), and by over 0.1 eV in 4 of 32, and the other direction's by 0.02 eV on average (1% of the mean value), and by over 0.1 eV in 3 of 32. In tests, mostly of metals' grain boundaries, a new search in a cell of about twice the area changed the easiest direction's value by 0.15 eV on average (8% of the mean value), and by over 0.1 eV in 7 of 12, and the other direction's by 0.13 eV on average (6% of the mean value), and by over 0.1 eV in 3 of 11. One ordered boundary or interface at 0 K isn't a real one, which is more disordered and has many routes. In MoSi2 and WSi2 a defect's energy can converge slowly with the cell's size. So a weak binding's sign may differ at a lower coverage. ", "lab_check": "Too few measurements could be compared to pass or fail our migration barriers in conducting compounds. The mean error of r²SCAN was 1.56 eV for 3 loosely measured activation energies of guests in films of TiN (205% of their size, with all of ours too high). Such measurements disagree widely, and a film may have open gaps between its grains.", "clean_boundary": {"method": "r²SCAN", "crystal": "C11b", "disorientation_deg": 60.27, "energy_J_m2": 1.663, "excess_volume_A": 0.39, "work_of_separation_J_m2": 3.43, "roomiest_hole_radius_A": 2.3, "roomiest_hole_radius_in_the_bulk_A": 1.74, "repeat_in_coincidence_cells": 1, "found_by": "A search of 8,055 trials on interatomic potentials, ranked by the learned PET-MAD, varied the grains' slide, the boundary's number of atoms and its repeat, at the crystal's composition. r²SCAN relaxed the lowest candidates, and this is the lowest of those that ended soundly, or the simplest that ties with it. Another form lies within 3% of its energy."}, "doubts": ["Some of these results are doubtful; see the notes after them."], "in_the_perfect_crystal": [{"defect": "the W vacancy", "searched": {"PET-MAD": {"starts": 283, "forms": 233, "paths": 196}, "r²SCAN": {"forms": 7, "paths": 3, "further_tops_looked_at": 10}}, "forms": [{"form": "A", "emptiest_W_site_before_it_was_emptied": {"neighbours_A": {"Si": [2.61, 2.61, 2.61, 2.61, 2.61, 2.61, 2.61, 2.61, 2.61, 2.61], "W": [3.21, 3.21, 3.21, 3.21]}, "next_atom_beyond_those_A": 4.14, "Voronoi_volume_A3": 13.4}, "nearest_atom_to_that_site_now_A": 2.55, "over_the_lowest_form_eV": {"r²SCAN": 0.0}}, {"form": "B", "antisites": ["Si on W, 2.6 Å from the empty site"], "element_of_the_empty_site": "Si", "emptiest_Si_site_before_it_was_emptied": {"neighbours_A": {"Si": [2.58, 2.63, 2.63, 2.63, 2.63, 3.21, 3.21, 3.21, 3.21], "W": [2.61, 2.61, 2.61, 2.61, 2.61]}, "next_atom_beyond_those_A": 4.12, "Voronoi_volume_A3": 13.4}, "nearest_atom_to_that_site_now_A": 2.41, "over_the_lowest_form_eV": {"r²SCAN": 2.92}}, {"form": "C", "antisites": ["Si on W, 5.2 Å from the empty site"], "element_of_the_empty_site": "Si", "emptiest_Si_site_before_it_was_emptied": {"neighbours_A": {"Si": [2.58, 2.63, 2.63, 2.63, 2.63, 3.21, 3.21, 3.21, 3.21], "W": [2.61, 2.61, 2.61, 2.61, 2.61]}, "next_atom_beyond_those_A": 4.12, "Voronoi_volume_A3": 13.4}, "nearest_atom_to_that_site_now_A": 2.02, "over_the_lowest_form_eV": {"r²SCAN": 3.1}}, {"form": "D", "antisites": ["Si on W, 4.1 Å from the empty site"], "element_of_the_empty_site": "Si", "emptiest_Si_site_before_it_was_emptied": {"neighbours_A": {"Si": [2.58, 2.63, 2.63, 2.63, 2.63, 3.21, 3.21, 3.21, 3.21], "W": [2.61, 2.61, 2.61, 2.61, 2.61]}, "next_atom_beyond_those_A": 4.12, "Voronoi_volume_A3": 13.4}, "nearest_atom_to_that_site_now_A": 2.42, "over_the_lowest_form_eV": {"r²SCAN": 3.26}}, {"form": "E", "antisites": ["Si on W, 5.2 Å from the empty site"], "element_of_the_empty_site": "Si", "emptiest_Si_site_before_it_was_emptied": {"neighbours_A": {"Si": [2.58, 2.63, 2.63, 2.63, 2.63, 3.21, 3.21, 3.21, 3.21], "W": [2.61, 2.61, 2.61, 2.61, 2.61]}, "next_atom_beyond_those_A": 4.12, "Voronoi_volume_A3": 13.4}, "nearest_atom_to_that_site_now_A": 2.45, "over_the_lowest_form_eV": {"r²SCAN": 3.31}}, {"form": "F", "antisites": ["Si on W, 5.2 Å from the empty site"], "element_of_the_empty_site": "Si", "emptiest_Si_site_before_it_was_emptied": {"neighbours_A": {"Si": [2.58, 2.63, 2.63, 2.63, 2.63, 3.21, 3.21, 3.21, 3.21], "W": [2.61, 2.61, 2.61, 2.61, 2.61]}, "next_atom_beyond_those_A": 4.12, "Voronoi_volume_A3": 13.4}, "nearest_atom_to_that_site_now_A": 2.3, "over_the_lowest_form_eV": {"r²SCAN": 3.58}}, {"form": "G", "antisites": ["Si on W, 3.2 Å from the empty site"], "atoms_between_sites": ["W"], "element_of_the_empty_site": "W", "emptiest_W_site_before_it_was_emptied": {"neighbours_A": {"Si": [2.61, 2.61, 2.61, 2.61, 2.61, 2.61, 2.61, 2.61, 2.61, 2.61], "W": [3.21, 3.21, 3.21, 3.21]}, "next_atom_beyond_those_A": 4.14, "Voronoi_volume_A3": 13.4}, "nearest_atom_to_that_site_now_A": 2.01, "over_the_lowest_form_eV": {"r²SCAN": 5.17}}], "main_hops": [{"hop": 1, "between_forms": ["G", "G"], "atoms_that_move_A": [["Si", 2.16], ["Si", 2.16]], "Si_at_the_top": {"neighbours_A": {"Si": [2.35, 2.41, 2.47, 2.57, 2.81, 2.95], "W": [2.42, 2.58]}, "next_atom_beyond_those_A": 3.16, "Voronoi_volume_A3": 14.8, "Bader_charge_e": 0.05}, "top_over_its_two_ends_eV": {"r²SCAN": [0.4, 0.4]}, "top_over_the_lowest_form_eV": {"r²SCAN": 5.58}}, {"hop": 2, "between_forms": ["G", "C"], "atoms_that_move_A": [["W", 1.97], ["Si", 1.88], ["Si", 1.15]], "W_at_the_top": {"neighbours_A": {"Si": [2.36, 2.44, 2.5, 2.55, 2.59]}, "next_atom_beyond_those_A": 2.88, "Voronoi_volume_A3": 16.5, "Bader_charge_e": 0.17}, "top_over_its_two_ends_eV": {"r²SCAN": [1.23, 3.3]}, "top_over_the_lowest_form_eV": {"r²SCAN": 6.4}}], "lowest_route_in_any_direction": {"hops_in_a_repeat": 5, "repeat_A": 3.21, "highest_hop": 2, "migration_barrier_eV": {"r²SCAN": 6.4, "PBEsol": 6.02, "RPBE": 5.74}}}], "at_the_boundary": [{"defect": "the W vacancy", "searched": {"PET-MAD": {"starts": 787, "forms": 325, "paths": 1001}, "r²SCAN": {"forms": 48, "paths": 41, "further_tops_looked_at": 73}}, "forms": [{"form": "A", "emptiest_W_site_before_it_was_emptied": {"height_A": 2.21, "neighbours_A": {"Si": [2.46, 2.55, 2.56, 2.6, 2.6, 2.62, 2.63, 2.64, 2.64]}, "next_atom_beyond_those_A": 3.16, "Voronoi_volume_A3": 14.6}, "nearest_atom_to_that_site_now_A": 1.93, "host_atoms_well_off_their_sites": 2, "over_the_lowest_form_eV": {"r²SCAN": 0.0}}, {"form": "B", "emptiest_W_site_before_it_was_emptied": {"height_A": 0.0, "neighbours_A": {"Si": [2.59, 2.59, 2.66, 2.66, 2.73, 2.73, 2.73, 2.73, 2.76, 2.76]}, "next_atom_beyond_those_A": 3.38, "Voronoi_volume_A3": 15.7}, "nearest_atom_to_that_site_now_A": 1.95, "host_atoms_well_off_their_sites": 4, "over_the_lowest_form_eV": {"r²SCAN": 0.25}}, {"form": "C", "emptiest_W_site_before_it_was_emptied": {"height_A": 2.21, "neighbours_A": {"Si": [2.46, 2.55, 2.56, 2.6, 2.6, 2.62, 2.63, 2.64, 2.64]}, "next_atom_beyond_those_A": 3.16, "Voronoi_volume_A3": 14.6}, "nearest_atom_to_that_site_now_A": 1.89, "host_atoms_well_off_their_sites": 4, "over_the_lowest_form_eV": {"r²SCAN": 0.27}}, {"form": "D", "emptiest_W_site_before_it_was_emptied": {"height_A": 0.0, "neighbours_A": {"Si": [2.59, 2.59, 2.66, 2.66, 2.73, 2.73, 2.73, 2.73, 2.76, 2.76]}, "next_atom_beyond_those_A": 3.38, "Voronoi_volume_A3": 15.7}, "nearest_atom_to_that_site_now_A": 1.97, "host_atoms_well_off_their_sites": 4, "over_the_lowest_form_eV": {"r²SCAN": 0.31}}, {"form": "E", "emptiest_W_site_before_it_was_emptied": {"height_A": 2.21, "neighbours_A": {"Si": [2.46, 2.55, 2.56, 2.6, 2.6, 2.62, 2.63, 2.64, 2.64]}, "next_atom_beyond_those_A": 3.16, "Voronoi_volume_A3": 14.6}, "nearest_atom_to_that_site_now_A": 1.79, "host_atoms_well_off_their_sites": 4, "over_the_lowest_form_eV": {"r²SCAN": 0.47}}, {"form": "F", "emptiest_W_site_before_it_was_emptied": {"height_A": 2.21, "neighbours_A": {"Si": [2.46, 2.55, 2.56, 2.6, 2.6, 2.62, 2.63, 2.64, 2.64]}, "next_atom_beyond_those_A": 3.16, "Voronoi_volume_A3": 14.6}, "nearest_atom_to_that_site_now_A": 2.13, "over_the_lowest_form_eV": {"r²SCAN": 0.59}}, {"form": "G", "emptiest_W_site_before_it_was_emptied": {"height_A": 2.21, "neighbours_A": {"Si": [2.46, 2.55, 2.56, 2.6, 2.6, 2.62, 2.63, 2.64, 2.64]}, "next_atom_beyond_those_A": 3.16, "Voronoi_volume_A3": 14.6}, "nearest_atom_to_that_site_now_A": 1.77, "host_atoms_well_off_their_sites": 3, "over_the_lowest_form_eV": {"r²SCAN": 0.72}}, {"form": "H", "emptiest_W_site_before_it_was_emptied": {"height_A": 0.0, "neighbours_A": {"Si": [2.59, 2.59, 2.66, 2.66, 2.73, 2.73, 2.73, 2.73, 2.76, 2.76]}, "next_atom_beyond_those_A": 3.38, "Voronoi_volume_A3": 15.7}, "nearest_atom_to_that_site_now_A": 1.86, "host_atoms_well_off_their_sites": 6, "over_the_lowest_form_eV": {"r²SCAN": 0.88}}, {"form": "I", "atoms_between_sites": ["Si", "Si", "Si", "Si", "Si"], "element_of_the_empty_site": "Si", "emptiest_Si_site_before_it_was_emptied": {"height_A": 1.12, "neighbours_A": {"Si": [2.24, 2.44, 2.61, 2.61, 3.0, 3.0], "W": [2.46, 2.56, 2.73, 2.73]}, "next_atom_beyond_those_A": 3.58, "Voronoi_volume_A3": 14.0}, "nearest_atom_to_that_site_now_A": 1.89, "host_atoms_well_off_their_sites": 4, "over_the_lowest_form_eV": {"r²SCAN": 1.36}}, {"form": "J", "atoms_between_sites": ["Si", "Si", "Si", "Si", "W"], "element_of_the_empty_site": "Si", "emptiest_Si_site_before_it_was_emptied": {"height_A": 1.12, "neighbours_A": {"Si": [2.24, 2.44, 2.61, 2.61, 3.0, 3.0], "W": [2.46, 2.56, 2.73, 2.73]}, "next_atom_beyond_those_A": 3.58, "Voronoi_volume_A3": 14.0}, "nearest_atom_to_that_site_now_A": 1.82, "host_atoms_well_off_their_sites": 5, "over_the_lowest_form_eV": {"r²SCAN": 2.11}}, {"form": "K", "emptiest_W_site_before_it_was_emptied": {"height_A": 2.21, "neighbours_A": {"Si": [2.46, 2.55, 2.56, 2.6, 2.6, 2.62, 2.63, 2.64, 2.64]}, "next_atom_beyond_those_A": 3.16, "Voronoi_volume_A3": 14.6}, "nearest_atom_to_that_site_now_A": 1.86, "host_atoms_well_off_their_sites": 6, "over_the_lowest_form_eV": {"r²SCAN": 2.69}}, {"form": "L", "antisites": ["Si on W, 3.4 Å from the empty site"], "atoms_between_sites": ["Si", "Si", "Si", "Si", "Si", "W"], "element_of_the_empty_site": "W", "emptiest_W_site_before_it_was_emptied": {"height_A": 2.21, "neighbours_A": {"Si": [2.46, 2.55, 2.56, 2.6, 2.6, 2.62, 2.63, 2.64, 2.64]}, "next_atom_beyond_those_A": 3.16, "Voronoi_volume_A3": 14.6}, "nearest_atom_to_that_site_now_A": 1.78, "host_atoms_well_off_their_sites": 6, "over_the_lowest_form_eV": {"r²SCAN": 2.79}}, {"form": "M", "emptiest_W_site_before_it_was_emptied": {"height_A": 2.21, "neighbours_A": {"Si": [2.46, 2.55, 2.56, 2.6, 2.6, 2.62, 2.63, 2.64, 2.64]}, "next_atom_beyond_those_A": 3.16, "Voronoi_volume_A3": 14.6}, "nearest_atom_to_that_site_now_A": 1.75, "host_atoms_well_off_their_sites": 3, "over_the_lowest_form_eV": {"r²SCAN": 2.82}}, {"form": "N", "emptiest_W_site_before_it_was_emptied": {"height_A": 0.0, "neighbours_A": {"Si": [2.59, 2.59, 2.66, 2.66, 2.73, 2.73, 2.73, 2.73, 2.76, 2.76]}, "next_atom_beyond_those_A": 3.38, "Voronoi_volume_A3": 15.7}, "nearest_atom_to_that_site_now_A": 1.98, "host_atoms_well_off_their_sites": 5, "over_the_lowest_form_eV": {"r²SCAN": 3.26}}], "main_hops": [{"hop": 1, "between_forms": ["H", "B"], "atoms_that_move_A": [["Si", 1.76], ["Si", 1.45]], "Si_at_the_top": {"height_A": 0.52, "neighbours_A": {"Si": [2.15, 2.27], "W": [2.36]}, "next_atom_beyond_those_A": 2.59, "Voronoi_volume_A3": 14.3}, "top_over_its_two_ends_eV": {"r²SCAN": [1.33, 1.96]}, "top_over_the_lowest_form_eV": {"r²SCAN": 2.21}}, {"hop": 2, "between_forms": ["L", "N"], "atoms_that_move_A": [["Si", 2.11], ["Si", 1.02]], "Si_at_the_top": {"height_A": 0.98, "neighbours_A": {"Si": [2.27, 2.55, 2.63, 2.67, 2.8, 2.82], "W": [2.38, 2.5, 2.72, 2.78]}, "next_atom_beyond_those_A": 3.16, "Voronoi_volume_A3": 13.9, "Bader_charge_e": -0.0}, "top": "Its higher end, as no barrier was found between the two.", "top_over_its_two_ends_eV": {"r²SCAN": [0.48, 0.0]}, "top_over_the_lowest_form_eV": {"r²SCAN": 3.26}}, {"hop": 3, "between_forms": ["M", "J"], "atoms_that_move_A": [["Si", 1.7], ["Si", 1.54]], "Si_at_the_top": {"height_A": 0.67, "neighbours_A": {"Si": [2.24, 2.53, 2.61, 2.87], "W": [2.42, 2.46]}, "next_atom_beyond_those_A": 3.04, "Voronoi_volume_A3": 16.5}, "top_over_its_two_ends_eV": {"r²SCAN": [0.75, 1.46]}, "top_over_the_lowest_form_eV": {"r²SCAN": 3.57}}, {"hop": 4, "between_forms": ["H", "L"], "atoms_that_move_A": [["Si", 2.2], ["W", 1.76], ["Si", 1.0]], "Si_at_the_top": {"height_A": 0.67, "neighbours_A": {"Si": [2.41, 2.44, 2.56, 2.61], "W": [2.44, 2.52]}, "next_atom_beyond_those_A": 3.02, "Voronoi_volume_A3": 15.4, "Bader_charge_e": 0.04}, "top_over_its_two_ends_eV": {"r²SCAN": [2.87, 0.97]}, "top_over_the_lowest_form_eV": {"r²SCAN": 3.76}}, {"hop": 5, "between_forms": ["I", "N"], "atoms_that_move_A": [["W", 2.22]], "W_at_the_top": {"height_A": 1.0, "neighbours_A": {"Si": [2.41, 2.51, 2.52, 2.53, 2.59, 2.62, 2.79, 2.96]}, "next_atom_beyond_those_A": 3.23, "Voronoi_volume_A3": 15.9}, "top_over_its_two_ends_eV": {"r²SCAN": [2.57, 0.66]}, "top_over_the_lowest_form_eV": {"r²SCAN": 3.93}}, {"hop": 6, "between_forms": ["K", "H"], "atoms_that_move_A": [["W", 2.26], ["Si", 1.22], ["Si", 1.21], ["Si", 1.17], ["Si", 1.1], ["Si", 0.94]], "W_at_the_top": {"height_A": 1.93, "neighbours_A": {"Si": [2.38, 2.44, 2.53, 2.61, 2.63, 2.69, 2.92], "W": [2.92]}, "next_atom_beyond_those_A": 3.15, "Voronoi_volume_A3": 15.4, "Bader_charge_e": 0.15}, "top_over_its_two_ends_eV": {"r²SCAN": [1.32, 3.13]}, "top_over_the_lowest_form_eV": {"r²SCAN": 4.01}}], "lowest_route_along_[1-10]": {"hops_in_a_repeat": 14, "repeat_A": {"[1-10]": 4.54, "[11-1]": 0.0}, "highest_hop": 5, "migration_barrier_eV": {"r²SCAN": 3.93, "PBEsol": 3.64, "RPBE": 3.51}}, "lowest_route_along_[11-1]": {"hops_in_a_repeat": 20, "repeat_A": {"[1-10]": 4.54, "[11-1]": 4.51}, "highest_hop": 6, "migration_barrier_eV": {"r²SCAN": 4.01, "PBEsol": 3.65, "RPBE": 3.52}}}], "result": {"in the perfect crystal": {"migration_barrier_eV": {"r²SCAN": 6.4, "PBEsol": 6.02, "RPBE": 5.74}}, "along [1-10]": {"migration_barrier_eV": {"r²SCAN": 3.93, "PBEsol": 3.64, "RPBE": 3.51}}, "along [11-1]": {"migration_barrier_eV": {"r²SCAN": 4.01, "PBEsol": 3.65, "RPBE": 3.52}}, "segregation_energy_eV_negative_if_bound": {"r²SCAN": -0.79, "PBEsol": -0.88, "RPBE": -0.74}, "easiest_top_over_the_lowest_state_in_the_perfect_crystal_eV": {"r²SCAN": 3.13, "PBEsol": 2.77, "RPBE": 2.77}, "easiest_direction_less_the_perfect_crystal_eV": {"r²SCAN": -2.47, "PBEsol": -2.38, "RPBE": -2.23}, "agreement": "The methods agree on the sign. In r²SCAN, PBEsol and RPBE the migration barrier is lower along the boundary. They span 0.24 eV, or 10% of the largest.", "with_the_segregation_energy_counted": {"about": "That difference plus the segregation energy is the change in the activation energy of the flux that this defect carries, while it's dilute and in equilibrium with the perfect crystal. A strongly bound one soon fills its sites, and then gains less. Another defect may carry more.", "easiest_direction_less_the_perfect_crystal_eV": {"r²SCAN": -3.27, "PBEsol": -3.26, "RPBE": -2.97}, "agreement": "The methods agree on the sign. In r²SCAN, PBEsol and RPBE that flux has a lower activation energy along the boundary. They span 0.30 eV, or 9% of the largest."}, "log10_rates": {"about": "The common logarithm of (kT/h) exp(−E/kT), per second, with that migration barrier as E. The prefactor is assumed, and entropies and correlation are left out, so it may be off by a few powers of ten. It's for a defect that is already there.", "at_100_C": {"easiest direction": {"r²SCAN": -40.2, "PBEsol": -36.3, "RPBE": -34.5, "spread": 5.7}, "perfect crystal": {"r²SCAN": -73.5, "PBEsol": -68.4, "RPBE": -64.6, "spread": 8.9}}, "at_400_C": {"easiest direction": {"r²SCAN": -16.3, "PBEsol": -14.1, "RPBE": -13.1, "spread": 3.2}, "perfect crystal": {"r²SCAN": -34.8, "PBEsol": -31.9, "RPBE": -29.8, "spread": 5.0}}}}, "structures": {"of": "the W vacancy, at the boundary, relaxed in r²SCAN", "cell_A": [[9.0838, 0.0, 0.0], [4.5419, 9.0292, 0.0], [0.0, 0.0, 28.2656]], "boundary_at_z_A": 14.13, "symbols": "Si Si Si Si Si Si Si Si Si Si Si Si Si Si Si Si W W W W Si Si Si Si Si Si Si Si Si Si Si Si Si Si Si Si Si Si Si Si Si Si Si Si Si Si Si Si Si Si Si Si Si Si Si Si Si Si Si Si Si Si Si Si Si Si Si Si Si Si Si Si Si Si Si Si Si Si Si Si Si Si Si Si Si Si Si Si Si Si Si Si Si Si Si Si Si Si Si Si Si Si Si Si Si Si Si Si Si Si Si Si Si Si Si Si W W W W W W W W W W W W W W W W W W W W W W W W W W W W W W W W W W W W W W W W W W W W W W W W W W W", "lowest_form_A": [[3.41, 3.99, 1.12], [1.14, 2.72, 1.34], [1.14, 2.72, 26.92], [3.41, 3.99, 27.15], [7.95, 3.99, 1.12], [5.68, 2.72, 1.34], [5.68, 2.72, 26.92], [7.95, 3.99, 27.15], [7.95, 8.51, 1.12], [5.68, 7.23, 1.34], [5.68, 7.23, 26.92], [7.95, 8.51, 27.15], [12.49, 8.51, 1.12], [10.22, 7.23, 1.34], [10.22, 7.23, 26.92], [12.49, 8.51, 27.15], [1.14, 0.5, 0.0], [5.68, 0.5, 0.0], [5.68, 5.01, 0.0], [10.22, 5.01, 0.0], [1.14, 0.54, 2.78], [3.41, 3.94, 3.57], [3.4, 1.69, 4.78], [1.14, 0.55, 5.45], [1.14, 2.83, 6.76], [3.4, 1.69, 7.44], [3.41, 3.98, 8.74], [1.14, 2.78, 9.44], [1.14, 0.62, 10.71], [3.39, 3.95, 11.39], [3.46, 1.73, 12.76], [1.14, 2.44, 13.81], [1.14, 0.05, 14.09], [3.39, 1.71, 15.51], [3.42, 3.96, 16.88], [1.14, 0.6, 17.48], [1.14, 2.8, 18.88], [3.4, 3.96, 19.53], [3.4, 1.68, 20.83], [1.14, 2.82, 21.52], [1.14, 0.55, 22.81], [3.41, 1.68, 23.49], [3.41, 3.94, 24.7], [1.14, 0.54, 25.48], [5.68, 0.54, 2.78], [7.95, 3.94, 3.57], [7.95, 1.69, 4.78], [5.68, 0.55, 5.45], [5.68, 2.84, 6.74], [7.96, 1.69, 7.44], [7.94, 3.97, 8.74], [5.68, 2.86, 9.41], [5.68, 0.56, 10.62], [7.96, 3.95, 11.39], [7.9, 1.73, 12.76], [5.68, 0.5, 13.02], [5.68, 0.51, 15.27], [7.96, 1.71, 15.5], [7.93, 3.96, 16.88], [5.68, 0.55, 17.68], [5.68, 2.83, 18.87], [7.95, 3.96, 19.53], [7.95, 1.68, 20.83], [5.68, 2.83, 21.53], [5.68, 0.55, 22.82], [7.95, 1.68, 23.49], [7.95, 3.94, 24.7], [5.68, 0.54, 25.49], [5.68, 5.06, 2.78], [7.95, 8.46, 3.57], [7.95, 6.21, 4.78], [5.68, 5.07, 5.44], [5.68, 7.35, 6.75], [7.94, 6.21, 7.43], [7.94, 8.49, 8.75], [5.68, 7.37, 9.43], [5.68, 5.12, 10.62], [7.91, 8.5, 11.45], [7.98, 6.28, 12.8], [5.68, 5.06, 13.03], [5.68, 5.02, 15.24], [7.96, 6.28, 15.46], [7.92, 8.48, 16.84], [5.68, 5.11, 17.65], [5.68, 7.36, 18.83], [7.94, 8.48, 19.52], [7.95, 6.2, 20.83], [5.68, 7.34, 21.52], [5.68, 5.06, 22.82], [7.95, 6.2, 23.49], [7.95, 8.46, 24.7], [5.68, 5.06, 25.49], [10.22, 5.06, 2.78], [12.49, 8.46, 3.57], [12.49, 6.21, 4.78], [10.22, 5.06, 5.44], [10.22, 7.35, 6.74], [12.49, 6.21, 7.43], [12.5, 8.49, 8.75], [10.22, 7.35, 9.4], [10.22, 5.12, 10.58], [12.52, 8.5, 11.45], [12.46, 6.28, 12.8], [10.22, 4.83, 12.88], [10.22, 5.1, 15.17], [12.48, 6.28, 15.46], [12.52, 8.48, 16.84], [10.22, 5.08, 17.64], [10.22, 7.33, 18.87], [12.5, 8.48, 19.52], [12.49, 6.2, 20.83], [10.22, 7.34, 21.52], [10.22, 5.06, 22.82], [12.49, 6.2, 23.49], [12.49, 8.46, 24.7], [10.22, 5.06, 25.49], [3.41, 1.68, 2.22], [1.14, 2.81, 4.12], [3.4, 3.95, 6.13], [1.14, 0.57, 8.07], [3.38, 1.72, 10.09], [3.33, 3.95, 14.1], [1.14, 2.89, 16.25], [3.4, 1.7, 18.2], [1.14, 0.56, 20.18], [3.4, 3.94, 22.14], [1.14, 2.8, 24.15], [3.41, 1.68, 26.04], [7.95, 1.68, 2.22], [5.68, 2.81, 4.12], [7.95, 3.95, 6.13], [5.68, 0.59, 8.08], [7.97, 1.72, 10.09], [5.68, 2.84, 11.93], [8.03, 3.95, 14.1], [5.68, 2.82, 16.34], [7.95, 1.7, 18.2], [5.68, 0.56, 20.22], [7.95, 3.94, 22.14], [5.68, 2.81, 24.15], [7.95, 1.68, 26.04], [7.95, 6.19, 2.22], [5.68, 7.33, 4.12], [7.96, 8.47, 6.13], [5.68, 5.1, 8.05], [7.95, 6.22, 10.05], [5.68, 7.36, 11.98], [8.09, 8.46, 14.13], [5.68, 7.34, 16.28], [7.95, 6.21, 18.2], [5.68, 5.08, 20.21], [7.95, 8.46, 22.14], [5.68, 7.32, 24.15], [7.95, 6.19, 26.04], [12.49, 6.19, 2.22], [10.22, 7.33, 4.12], [12.48, 8.47, 6.13], [10.22, 5.08, 8.07], [12.48, 6.22, 10.05], [10.22, 7.33, 11.94], [12.35, 8.46, 14.13], [10.22, 7.34, 16.33], [12.48, 6.21, 18.2], [10.22, 5.08, 20.2], [12.49, 8.46, 22.14], [10.22, 7.32, 24.15], [12.49, 6.19, 26.04]], "top_of_the_easiest_route_A": [[3.41, 3.99, 1.12], [1.14, 2.72, 1.34], [1.14, 2.72, 26.92], [3.41, 3.99, 27.15], [7.95, 3.99, 1.12], [5.68, 2.72, 1.34], [5.68, 2.72, 26.92], [7.95, 3.99, 27.15], [7.95, 8.51, 1.12], [5.68, 7.23, 1.34], [5.68, 7.23, 26.92], [7.95, 8.51, 27.15], [12.49, 8.51, 1.12], [10.22, 7.23, 1.34], [10.22, 7.23, 26.92], [12.49, 8.51, 27.15], [1.14, 0.5, 0.0], [5.68, 0.5, 0.0], [5.68, 5.01, 0.0], [10.22, 5.01, 0.0], [1.15, 0.55, 2.78], [3.42, 3.94, 3.57], [3.42, 1.69, 4.78], [1.16, 0.56, 5.45], [1.16, 2.84, 6.75], [3.43, 1.69, 7.44], [3.43, 3.98, 8.77], [1.18, 2.85, 9.41], [1.18, 0.6, 10.6], [3.43, 4.02, 11.47], [3.5, 1.74, 12.73], [1.18, 0.52, 13.01], [1.19, 0.52, 15.28], [3.5, 1.92, 15.59], [3.28, 3.97, 16.99], [1.11, 0.57, 17.67], [1.1, 2.85, 18.88], [3.37, 3.97, 19.53], [3.39, 1.68, 20.84], [1.11, 2.83, 21.52], [1.11, 0.55, 22.82], [3.39, 1.68, 23.49], [3.39, 3.94, 24.7], [1.12, 0.54, 25.49], [5.69, 0.54, 2.78], [7.96, 3.95, 3.57], [7.97, 1.69, 4.78], [5.7, 0.55, 5.46], [5.7, 2.83, 6.75], [7.97, 1.7, 7.44], [7.98, 3.98, 8.76], [5.7, 2.81, 9.4], [5.71, 0.6, 10.77], [8.09, 3.98, 11.43], [8.03, 1.7, 12.74], [5.98, 2.19, 14.44], [5.69, -0.08, 14.19], [8.05, 1.66, 15.55], [7.9, 3.95, 16.77], [5.64, 0.61, 17.56], [5.65, 2.78, 18.82], [7.92, 3.96, 19.49], [7.92, 1.69, 20.83], [5.65, 2.82, 21.5], [5.66, 0.54, 22.81], [7.93, 1.68, 23.49], [7.93, 3.94, 24.69], [5.67, 0.54, 25.48], [5.69, 5.06, 2.78], [7.96, 8.46, 3.57], [7.97, 6.2, 4.78], [5.7, 5.06, 5.44], [5.7, 7.35, 6.74], [7.98, 6.21, 7.44], [7.99, 8.49, 8.76], [5.72, 7.33, 9.36], [5.69, 5.08, 10.6], [7.99, 8.5, 11.42], [8.07, 6.28, 12.76], [5.12, 6.6, 14.2], [3.27, 6.16, 15.67], [7.88, 6.19, 15.49], [7.94, 8.49, 16.84], [5.65, 5.07, 17.52], [5.63, 7.31, 18.91], [7.93, 8.46, 19.52], [7.92, 6.19, 20.82], [5.65, 7.34, 21.52], [5.66, 5.05, 22.81], [7.93, 6.2, 23.48], [7.93, 8.45, 24.7], [5.67, 5.06, 25.48], [10.23, 5.06, 2.78], [12.5, 8.46, 3.57], [12.51, 6.2, 4.78], [10.24, 5.07, 5.46], [10.24, 7.35, 6.76], [12.51, 6.21, 7.43], [12.51, 8.49, 8.75], [10.24, 7.35, 9.44], [10.27, 5.13, 10.78], [12.5, 8.47, 11.41], [12.33, 6.15, 12.63], [11.28, 3.67, 14.23], [10.06, 5.68, 14.17], [6.06, 4.99, 13.0], [12.43, 8.48, 16.86], [10.14, 5.1, 17.48], [10.18, 7.34, 18.82], [12.45, 8.48, 19.52], [12.45, 6.2, 20.84], [10.19, 7.34, 21.51], [10.2, 5.06, 22.81], [12.47, 6.2, 23.49], [12.47, 8.46, 24.7], [10.21, 5.06, 25.49], [3.42, 1.68, 2.22], [1.15, 2.81, 4.12], [3.43, 3.95, 6.13], [1.16, 0.58, 8.06], [3.45, 1.71, 10.06], [1.2, 2.77, 11.94], [1.08, 2.76, 16.37], [3.4, 1.69, 18.23], [1.11, 0.57, 20.2], [3.39, 3.94, 22.14], [1.12, 2.81, 24.15], [3.4, 1.68, 26.04], [7.96, 1.68, 2.22], [5.69, 2.81, 4.12], [7.97, 3.95, 6.13], [5.71, 0.57, 8.09], [7.97, 1.72, 10.09], [5.72, 2.87, 12.02], [8.01, 3.94, 14.12], [4.96, 4.26, 15.13], [7.89, 1.7, 18.18], [5.65, 0.55, 20.2], [7.92, 3.94, 22.13], [5.66, 2.8, 24.15], [7.94, 1.68, 26.04], [7.96, 6.19, 2.22], [5.69, 7.33, 4.11], [7.97, 8.47, 6.13], [5.71, 5.08, 8.05], [7.98, 6.23, 10.07], [5.73, 7.32, 11.95], [7.82, 8.48, 14.14], [5.64, 7.35, 16.37], [7.9, 6.2, 18.18], [5.65, 5.06, 20.15], [7.92, 8.45, 22.13], [5.66, 7.32, 24.15], [7.94, 6.19, 26.04], [12.5, 6.19, 2.22], [10.23, 7.33, 4.12], [12.51, 8.47, 6.12], [10.25, 5.09, 8.08], [12.54, 6.24, 10.01], [10.25, 7.39, 12.04], [12.64, 8.41, 14.12], [10.19, 7.36, 16.23], [12.45, 6.24, 18.27], [10.19, 5.08, 20.19], [12.47, 8.46, 22.14], [10.2, 7.32, 24.14], [12.48, 6.19, 26.04]]}, "notes_on_the_results": {"doubts": ["For the W vacancy, at the boundary: its highest hop along [11-1] moves 6 atoms at once, by 7.9 Å in all, in a cell only 9.1 Å wide, so its barrier may depend on that width."]}, "run_times": ["search for forms and paths on the learned potential PET-MAD, 2 runs (167 atoms): 136 to 15,979 s each on 16 vCPUs (AMD EPYC).", "r²SCAN relaxations of forms, paths and saddles in the DFT code, 140 runs (80 to 167 atoms): 102 to 9,521 s each on 8 vCPUs (AMD EPYC, AMD EPYC 9755, AMD EPYC 9845, Intel Xeon, Intel Xeon 6975P-C, Intel Xeon Platinum 8259CL).", "search for forms and paths on the learned potential PET-MAD, 35 runs (80 to 167 atoms): 4 to 4,232 s each on 8 vCPUs (AMD EPYC, Intel Xeon).", "r²SCAN relaxations of forms, paths and saddles in the DFT code (167 atoms): 3,606 s on 32 vCPUs (Intel Xeon).", "r²SCAN single point, with a search for lower electronic states, in the DFT code, 22 runs (167 to 432 atoms): 31 to 60 s each on one H100.", "PBEsol stresses of the perfect crystal, for its lattice, in the DFT code (3 atoms): 22 s on 16 vCPUs (AMD EPYC).", "PBEsol single point, with a search for lower electronic states, in the DFT code, 5 runs (167 to 432 atoms): 21 to 39 s each on one H100.", "RPBE stresses of the perfect crystal, for its lattice, in the DFT code (3 atoms): 25 s on 16 vCPUs (AMD EPYC).", "RPBE single point, with a search for lower electronic states, in the DFT code, 5 runs (167 to 432 atoms): 19 to 40 s each on one H100.", "r²SCAN single point, with a search for lower electronic states, in the DFT code (168 atoms): 41 s on one H200.", "PBEsol single point, with a search for lower electronic states, in the DFT code (168 atoms): 23 s on one H200.", "RPBE single point, with a search for lower electronic states, in the DFT code (168 atoms): 29 s on one H200.", "r²SCAN single point, with a search for lower electronic states, in the DFT code, 11 runs (80 to 81 atoms): 178 to 277 s each on 8 vCPUs (AMD EPYC).", "PBEsol single point, with a search for lower electronic states, in the DFT code, 4 runs (80 to 81 atoms): 87 to 195 s each on 8 vCPUs (AMD EPYC, Intel Xeon).", "RPBE single point, with a search for lower electronic states, in the DFT code, 4 runs (80 to 81 atoms): 119 to 205 s each on 8 vCPUs (AMD EPYC, Intel Xeon).", "r²SCAN relaxation (80 atoms): 33 s on 8 vCPUs (AMD EPYC).", "r²SCAN relaxation (431 atoms): 22 s on one H100."]}